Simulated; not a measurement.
{"property": "binding of a point defect to a dislocation", "host": "Ta", "host_structure": "bcc", "dislocation": "1/2⟨111⟩ 71° mixed dislocation", "burgers_vector": "1/2⟨111⟩, 2.84 Å long", "line": "⟨111⟩", "glide_plane": "{110}", "defect": "interstitial F", "series": ["Interstitials at the 1/2⟨111⟩ 71° mixed dislocation in Ta, by defect", "Interstitial F at the dislocations of Ta, by dislocation", "Interstitial F at the 1/2⟨111⟩ 71° mixed dislocation in bcc elements, by host"], "definition": "The defect's energy in the perfect crystal less that at its best place found at the core, each over the same cell without it, so that a positive value means attraction. The defect is defined by the atoms added and removed, and may take any shape.", "cell": "A periodic cell of 414 atoms, 8.5 Å long along the line, has two straight dislocations of opposite sign. Each lies 19 Å from the nearest other, and the cell was strained to cancel its mean normal stresses across the line, which leaves shear stresses of up to 0.2 GPa. One dislocation takes the defect.", "method": "Plane-wave PAW DFT in our DFT code, at 0 K, with no vibrations or spin–orbit coupling. Every run has a cutoff of 330 eV (the middle of its fade, and below the program's default for many elements), with our DFT code's larger frozen core for Ta, and Gaussian smearing of 0.25 eV. PBEsol relaxed the structures, at its own lattice. The values in r²SCAN and RPBE are single points on those, scaled to each one's own volume. Each supercell's energy follows our DFT code's search for lower electronic states, magnetic ones included. The reference is a perfect supercell of 216 atoms with the same length along the line. Forces are under 0.02 eV/Å, with the atoms over 11 Å across the line from the defect held, on a 1×1×2 k-mesh that is shifted by a quarter step. Half-shifted meshes of 2×2×7 and 3×3×7 in the two cells, run from the same moments with no new search, change PBEsol's binding by -0.05 eV, which is added to each method's value. They also decide between places within 0.08 eV.", "search": "At the core the learned potential PET-MAD made 88 relaxations, from unlike hollows and other places and from random leaps. DFT relaxed 4 structures: the lowest of those. The perfect crystal was searched likewise, with 1 in DFT.", "known_errors": "This kind of calculation narrowly missed its check against measurements. r²SCAN gave 9 of 13 bindings within a factor of 1.5 (median error 18%), while H in Al, N in Fe, O in Ta and Ag in Al were 36 to 70% too weak. Differences between like cases had 13 of 16 signs right, but a median error of 53%, where 50% was allowed. That covers only the hosts Al, Fe, Ni, Cu, Ag, Ta and W. In a test with embedded-atom potentials, this cell bound a vacancy 14% more strongly in W and 15% more strongly in Fe than a cell over twice as wide. In 5 DFT repeats, a line at least half as long again changed the binding by 0.015 eV (3%) on average. In 11 random cases, a search twice as wide and from another seed changed none by over 0.03 eV (3%). On nine bindings in Al, Cu, Mo and W, eight of them in smaller cells, r²SCAN in VASP differed by 0.012 eV (2%) on average, and by at most 0.035 eV (9%). On 27 in Al, Nb and Ta it differed by 0.029 eV (4%) on average, and most for Fe, whose moments differed too: by 0.12 eV (14%) in Ta, and by 0.23 eV in Nb, where our DFT code found no binding. In 58 tests of r²SCAN, PBEsol and RPBE on small cells, these settings gave forces within 0.5% of those at 600 eV with the default cores.", "binding_energy_eV": {"PBEsol": 0.89, "r²SCAN": 0.71, "RPBE": 0.86}, "agreement": "All find attraction. They span 0.18 eV, or 22% of their mean size.", "by_place": {"about": "PBEsol's binding at each unlike place that it relaxed, on the relaxations' mesh, plus the finer meshes' change of the best place's binding. So the other rows can be 0.1 eV off.", "columns": ["x from the core's middle (Å)", "y", "the clean site's volume (% over the crystal's)", "nearest atoms", "binding (eV)"], "rows": [[-0.2, 2.0, 6.5, "4 Ta at 2.14–2.25 Å", 0.89], [-3.0, 2.0, 5.0, "5 Ta at 2.14–2.56 Å", 0.76], [-2.5, 2.6, 5.8, "5 Ta at 2.15–2.45 Å", 0.55]]}, "structures_in_PBEsol": {"about": "Of the main states. Atoms are given in Å from the guest, with z along the line, and at the core y normal to {110}. The crystal's nearest neighbours are 2.84 Å apart. An interstitial's clean site is the six nearest atoms of the clean cell. A Löwdin charge depends on its basis, and suits only a comparison of the two places.", "clean_core": {"atoms_unlike_the_crystal's_by_common_neighbour_analysis_in_2.84_ang_of_line": {"other": 4}}, "at_the_core": {"ang_from_the_core's_middle": 2.0, "side": "away from the extra half-plane (stretched)", "clean_site's_Voronoi_volume_percent_over_the_crystal's": 6.5, "nearest_atoms": "4 Ta at 2.14–2.25 Å", "host_atoms_that_moved_over_0.3_bonds": 0, "Lowdin_charge_e": -0.34, "moment_added_to_the_cell_muB": 0.0, "atoms": ["F 0.00 0.00 0.00", "Ta -1.64 -0.15 1.36", "Ta 2.18 -0.14 -0.33", "Ta 0.23 2.16 0.46", "Ta -1.52 -0.09 -1.66", "Ta -0.95 -2.69 -0.04", "Ta 1.46 -2.64 1.01", "Ta 1.93 -0.14 2.58", "Ta 0.25 2.16 -2.44", "Ta 1.47 -2.61 -1.82", "Ta -2.66 2.22 -0.59", "Ta 1.80 -0.12 -3.18", "Ta -0.93 -2.59 2.78", "Ta 0.24 2.12 3.27", "Ta -0.91 -2.57 -2.87", "Ta 3.11 2.21 -1.36", "Ta 3.09 2.18 1.50", "Ta -2.65 2.22 2.26", "Ta -3.38 -2.37 -0.86"]}, "in_the_perfect_crystal": {"nearest_atoms": "6 Ta at 2.05–2.40 Å", "host_atoms_that_moved_over_0.3_bonds": 0, "Lowdin_charge_e": -0.28, "moment_added_to_the_cell_muB": 0.0, "atoms": ["F 0.00 0.00 0.00", "Ta 0.83 1.45 1.19", "Ta -0.84 -1.45 -1.19", "Ta 0.69 1.20 -1.92", "Ta -0.70 -1.20 1.92", "Ta 2.07 -1.19 0.00", "Ta -2.08 1.20 0.00", "Ta 2.00 -1.17 -2.84", "Ta 2.02 -1.15 2.85", "Ta -2.02 1.15 -2.84", "Ta 0.66 -3.50 0.92", "Ta -2.01 1.17 2.85", "Ta 3.36 1.17 -0.92", "Ta -0.67 3.50 -0.92", "Ta -3.37 -1.17 0.93", "Ta -0.69 -1.19 -3.86", "Ta 0.68 1.19 3.86", "Ta 2.05 3.56 0.01", "Ta -2.06 -3.55 -0.01", "Ta 0.68 -3.56 -1.94", "Ta 3.42 1.18 1.94", "Ta -0.69 3.56 1.94", "Ta -3.43 -1.18 -1.94"]}}, "run_times": ["PBEsol relaxation of the host alone in the dipole's cell, with a search for lower electronic states, in our DFT code (414 atoms): 94 s on one H200.", "a search of a defect's sites and shapes, with the learned potential PET-MAD, 2 runs (216 to 414 atoms): 234 to 279 s each on 16 vCPUs (AMD EPYC, Intel Xeon).", "PBEsol relaxation of the defect in the dipole's cell, with a search for lower electronic states, in our DFT code, 4 runs (415 atoms): 84 to 89 s each on one H100.", "PBEsol single point of the host alone in the dipole's cell, on a finer mesh, in our DFT code (414 atoms): 33 s on one H200.", "PBEsol single point of the defect in the dipole's cell, on a finer mesh, in our DFT code (415 atoms): 31 s on one H100.", "r²SCAN single point of the defect in the dipole's cell, with a search for lower electronic states, in our DFT code (415 atoms): 127 s on one H100.", "r²SCAN single point of the host alone in the dipole's cell, with a search for lower electronic states, in our DFT code (414 atoms): 128 s on one H100.", "RPBE single point of the defect in the dipole's cell, with a search for lower electronic states, in our DFT code (415 atoms): 66 s on one H100.", "RPBE single point of the host alone in the dipole's cell, with a search for lower electronic states, in our DFT code (414 atoms): 69 s on one H200.", "PBEsol relaxation of the host alone in the perfect supercell, with a search for lower electronic states, in our DFT code (216 atoms): 680 s on 16 vCPUs (AMD EPYC).", "PBEsol relaxation of the defect in the perfect supercell, with a search for lower electronic states, in our DFT code (217 atoms): 28 s on one H100.", "PBEsol single point of the host alone in the perfect supercell, on a finer mesh, in our DFT code (216 atoms): 20 s on one H200.", "PBEsol single point of the defect in the perfect supercell, on a finer mesh, in our DFT code (217 atoms): 25 s on one H100.", "r²SCAN single point of the defect in the perfect supercell, with a search for lower electronic states, in our DFT code (217 atoms): 41 s on one H100.", "r²SCAN single point of the host alone in the perfect supercell, with a search for lower electronic states, in our DFT code (216 atoms): 1,587 s on 16 vCPUs (AMD EPYC).", "RPBE single point of the defect in the perfect supercell, with a search for lower electronic states, in our DFT code (217 atoms): 25 s on one H100.", "RPBE single point of the host alone in the perfect supercell, with a search for lower electronic states, in our DFT code (216 atoms): 688 s on 16 vCPUs (AMD EPYC)."]}